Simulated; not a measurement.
{"material": "amorphous Ge₁₉Si₁₅Se₆₆", "family": "chalcogenide glasses", "design": {"Ge": 19, "As": 0, "Sb": 0, "Si": 15, "Ga": 0, "chalcogens": {"Se": 100}}, "nominal_atomic_percent": {"Ge": 19, "Si": 15, "Se": 66.0}, "method": "One small cell of this glass, which a learned potential quenched from the melt. r²SCAN-D3 in the DFT code relaxed the atoms without spin, in a cell whose volume the potential had set, and HSE06 was run on the result. A gap lies between a cell's highest filled and lowest empty levels at Γ. The gap without tail states leaves about four orbitals per hundred atoms out of each band. The formation energy is from the elements' crystals, with no correction. The quench is many orders of magnitude faster than any real melt's, and the glass has no hydrogen or pores, so a deposited film may be denser or lighter. This composition may crystallise or unmix when it is really melted. In tests r²SCAN-D3 lowered the potential's resting cells by 20 to 75 meV/atom, so the potential's structures are approximate.", "check_against_measurements": "None of these values has been checked against measurements.", "atoms_in_the_cell": {"Ge": 15, "Se": 52, "Si": 12}, "shows_crystalline_order": false, "formation_energy_ev_per_atom": -0.287, "r2scan_gap_ev": 0.837, "r2scan_gap_without_tail_states_ev": 1.864, "hse06_gap_ev": 1.304, "hse06_gap_without_tail_states_ev": 2.422, "relaxation": {"converged": true, "steps": 13, "energy_change_ev": -1.021, "largest_force_left_ev_per_angstrom": 0.037}, "structure_from_the_learned_potential": {"cubic_cell_side_angstrom": 13.738, "positions_angstrom": {"Ge": [[5.534, 6.43, 8.093], [6.744, 10.249, 1.423], [9.311, 11.967, 10.06], [8.289, 11.067, 4.283], [4.254, 5.24, 11.364], [2.956, 13.524, 12.451], [0.142, 1.698, 0.482], [9.283, 13.288, 7.252], [2.607, 7.415, 0.186], [12.41, 0.925, 3.557], [13.619, 12.219, 0.988], [12.311, 9.839, 0.865], [8.901, 4.197, 12.219], [0.767, 7.915, 6.19], [4.351, 7.265, 5.132]], "Se": [[6.824, 8.239, 2.754], [3.406, 3.363, 3.928], [13.157, 12.431, 3.366], [13.416, 10.713, 10.218], [12.548, 6.203, 10.993], [9.104, 12.463, 12.367], [9.615, 9.632, 10.267], [3.084, 13.239, 4.474], [8.686, 1.787, 6.654], [7.514, 12.393, 8.58], [6.126, 11.36, 5.242], [10.963, 13.235, 8.95], [1.437, 7.799, 8.46], [12.403, 1.434, 5.875], [0.196, 8.428, 13.265], [4.61, 11.316, 1.687], [6.115, 0.801, 3.234], [1.529, 5.808, 1.752], [2.951, 11.167, 12.052], [11.688, 5.442, 0.741], [8.635, 8.703, 4.167], [1.53, 0.362, 10.65], [4.933, 1.872, 6.73], [7.674, 2.319, 11.062], [2.491, 11.393, 8.215], [5.234, 0.45, 12.582], [2.074, 0.243, 0.899], [4.123, 3.234, 10.098], [6.813, 9.578, 12.864], [10.977, 2.875, 11.85], [11.94, 3.761, 8.254], [5.244, 4.27, 13.293], [6.646, 4.82, 5.146], [10.102, 1.332, 3.177], [13.715, 5.8, 5.386], [13.135, 9.863, 6.445], [11.015, 7.103, 7.723], [7.352, 5.052, 7.404], [0.673, 3.359, 12.606], [13.693, 2.689, 2.615], [12.608, 8.374, 2.788], [10.131, 8.876, 0.147], [2.42, 8.733, 4.719], [10.143, 11.895, 5.513], [8.401, 11.829, 2.034], [5.49, 8.469, 6.96], [2.194, 6.268, 11.761], [5.636, 6.918, 10.411], [3.512, 5.387, 7.123], [10.353, 4.588, 4.934], [12.19, 0.153, 13.691], [8.931, 5.515, 10.098]], "Si": [[4.645, 3.904, 5.771], [13.394, 6.934, 1.199], [12.403, 4.481, 12.512], [8.992, 10.177, 12.402], [5.541, 2.584, 11.77], [10.396, 2.307, 5.235], [5.067, 12.531, 3.576], [1.662, 11.844, 10.292], [0.706, 9.964, 8.327], [11.066, 5.537, 9.392], [4.355, 1.373, 4.574], [11.807, 5.306, 6.565]]}}, "structure_relaxed_by_dft": {"cubic_cell_side_angstrom": 13.738, "positions_angstrom": {"Ge": [[5.723, 6.46, 8.109], [6.689, 10.246, 1.518], [9.167, 12.098, 10.047], [8.093, 11.032, 4.495], [4.381, 5.258, 11.349], [2.935, 13.414, 12.27], [0.116, 1.664, 0.411], [9.114, 13.376, 7.289], [2.784, 7.703, 13.643], [12.36, 0.837, 3.554], [13.301, 12.324, 0.939], [12.733, 9.878, 0.617], [8.853, 4.069, 12.439], [0.781, 7.907, 6.163], [4.388, 7.211, 5.13]], "Se": [[6.596, 8.331, 3.009], [3.464, 3.472, 4.04], [12.995, 12.305, 3.283], [13.358, 10.76, 10.147], [12.717, 6.034, 10.896], [9.007, 12.625, 12.361], [9.489, 9.746, 10.329], [2.965, 13.249, 4.42], [8.537, 1.78, 6.5], [7.331, 12.558, 8.62], [5.913, 11.457, 5.33], [10.844, 13.328, 8.917], [1.339, 7.791, 8.474], [12.33, 1.333, 5.874], [0.291, 8.373, 12.959], [4.497, 11.205, 1.715], [5.935, 0.804, 3.132], [1.894, 6.13, 1.665], [3.034, 11.122, 11.746], [11.937, 5.524, 0.783], [8.541, 8.713, 4.232], [1.526, 0.383, 10.525], [4.816, 1.758, 6.775], [7.739, 2.128, 11.261], [2.282, 11.432, 7.973], [5.152, 0.422, 12.585], [1.797, 13.565, 0.731], [4.226, 3.242, 10.114], [7.036, 9.478, 13.033], [11.075, 2.865, 12.028], [11.933, 3.646, 8.212], [5.363, 4.282, 13.294], [6.73, 4.726, 5.35], [10.098, 1.335, 3.093], [13.616, 5.875, 5.278], [12.984, 9.758, 6.391], [11.003, 6.983, 7.807], [7.444, 4.875, 7.63], [0.881, 3.39, 12.738], [0.072, 2.456, 2.626], [12.939, 8.605, 2.608], [10.413, 9.366, 0.335], [2.463, 8.789, 4.829], [9.947, 11.796, 5.717], [8.22, 11.875, 2.261], [5.658, 8.43, 6.912], [2.284, 6.216, 11.67], [5.702, 6.998, 10.407], [3.642, 5.424, 7.247], [10.461, 4.513, 4.849], [12.029, 0.24, 13.533], [8.984, 5.479, 10.325]], "Si": [[4.708, 3.864, 5.923], [13.66, 6.982, 1.128], [12.543, 4.469, 12.552], [9.103, 10.35, 12.485], [5.611, 2.545, 11.808], [10.337, 2.254, 5.19], [4.957, 12.525, 3.537], [1.619, 11.87, 10.084], [0.566, 9.919, 8.233], [11.042, 5.388, 9.461], [4.259, 1.39, 4.579], [11.808, 5.251, 6.582]]}}, "run_times": ["a learned potential's quench at 0.5 K/ps in LAMMPS, 4 melts to a run, 4 runs (400 atoms): 5,430 to 5,755 s each on 4 vCPUs (AMD EPYC).", "a learned potential's quench of 6 small cells in LAMMPS (80 atoms): 171 s on 4 vCPUs (AMD EPYC).", "r²SCAN-D3 relaxation, 6 runs (79 to 80 atoms): 98 to 399 s each on 16 vCPUs (AMD EPYC, Intel Xeon).", "r²SCAN-D3 single point, 6 runs (79 to 80 atoms): 11 to 28 s each on 16 vCPUs (Intel Xeon).", "HSE06 single point, 5 runs (79 to 80 atoms): 34 to 111 s each on 16 vCPUs (AMD EPYC, Intel Xeon).", "HSE06 single point (80 atoms): 525 s on 16 vCPUs (Intel Xeon)."]}